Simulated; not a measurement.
{"material": "R-3m Ba₃Nb₂O₈(0001) on P4₂/nmc HfO₂(101)", "family": "junctions of semiconductors and insulators", "design": {"substrate": "HfO2 P4_2/nmc", "film": "Ba3Nb2O8", "fit": 1}, "method": "One abrupt interface between two stoichiometric slabs in vacuum, at 0 K, with the film strained to the substrate. Indices are on the axes of each space group's standard setting. Each crystal was relaxed beforehand in r²SCAN+rVV10 in VASP. The learned potential PET-MAD ranked its faces and endings, and with D3 chose the arrangement, and but for magnetic metals and some other magnets set the film's thinning and inner displacements and each slab's far face, which DFT holds as they are. r²SCAN+rVV10 in our DFT code (PAW, 480 eV, dipole correction) relaxed up to 6 Å on each side of the interface, and the same atoms of each slab alone, for up to three pairs of endings. The values are those of the pair with the highest work of separation less the cost of its two cuts, which is the potential's less what the bare slabs gain in DFT. Band edges are those of the unstrained bulk crystals in HSE06, plus any spin–orbit shift from r²SCAN in VASP, lined up by the atoms' potentials in each slab's middle, and followed to the interface along any field there.", "check_against_measurements": {"summary": "The valence offsets were compared with published measurements on 103 pairs, whatever face was measured, and the conduction offsets on 40, many of them derived from measured gaps. They were 0.91 and 0.93 eV off (root mean square). Half of the valence offsets were within 0.38 eV, but 19 missed by over 1 eV, and the worst by 3.9 eV. Sorted afterwards, those with a face that is said to be made neutral by a partly filled plane, or with a warning of a field, did no better than predicting no change, and those with a gap of over 6 eV were about 1.2 eV off. The work and the dipole are unchecked. About a fifth of the library was added after this comparison: most of its magnets, ordered alloys and semimetals, every crystal of over 24 atoms, and those with Pr, Nd or a noble gas.", "properties": {"valence offset": {"bar": "missed, with a mean error in a change of 0.92 eV, against a bar of 0.35 and 1.76 for predicting no change", "least_change_taken_as_resolved": "0.95 eV"}, "conduction offset": {"bar": "missed, with a mean error in a change of 0.70 eV, against a bar of 0.35 and 1.42 for predicting no change", "least_change_taken_as_resolved": "0.95 eV"}}}, "known_limit": "Our DFT code often warns that a k-mesh, which is shifted off Γ, lacks the crystal's symmetry. For 107 bulk crystals with that warning, the HSE06 gaps were within 0.1 eV of VASP's. Its effect on the slabs is untested.", "warnings": ["Nothing tests how far the two crystals would react in time, or whether this interface could be grown. Other faces, endings or oxygen contents can give very different values."], "caution": "Some of these results are doubtful; see the notes after them.", "substrate": {"formula": "HfO2", "space_group": "P4_2/nmc", "lattice_lengths_A": [3.564, 3.564, 5.152], "face": "(101)", "cells_in_the_ending": 1, "outer_planes_before_relaxing": "O₂, Hf₂ at 0.9 Å, O₂ at 1.6 Å, O₂ at 3.1 Å", "on_the_relaxed_bare_face": "each element's outermost atom lies at a depth of 0.0 Å for O and 0.8 Å for Hf", "hse06_gap_eV": 6.3, "r2scan_rvv10_gap_without_spin_orbit_coupling_eV": 5.16, "spin_orbit_coupling_included": true, "bare_ionisation_energy_eV": 8.32, "bare_electron_affinity_eV": 2.02}, "film": {"formula": "Ba3Nb2O8", "space_group": "R-3m", "lattice_lengths_A": [6.006, 6.006, 21.349], "face": "(0001)", "cells_in_the_ending": 1, "outer_planes_before_relaxing": "Ba, O₃ at 0.7 Å, Nb at 1.3 Å, O at 2.6 Å", "on_the_relaxed_bare_face": "each element's outermost atom lies at a depth of 0.0 Å for Ba, 0.3 Å for O and 1.1 Å for Nb", "note": "The lattice lengths are the unstrained crystal's, and the bare levels the strained film's.", "hse06_gap_eV": 6.19, "r2scan_rvv10_gap_without_spin_orbit_coupling_eV": 5.24, "spin_orbit_coupling_included": true, "bare_ionisation_energy_eV": 5.57, "bare_electron_affinity_eV": -0.62}, "fit": "2 cells of Ba₃Nb₂O₈(0001) on 3 of HfO₂(101), with [1-210] along [10-1], in 67.0 Å² and 204 atoms; the film is strained by +4.3% and +2.8% in the plane and −2.2% along its normal", "values": {"valence_offset_eV": -0.68, "conduction_offset_eV": -0.8, "work_of_separation_J_per_m2": 0.89, "shortest_distance_across_A": 2.08, "interface_dipole_eV": -3.43, "alignment": "staggered (type II), with the lower conduction edge in Ba₃Nb₂O₈ and the higher valence edge in HfO₂"}, "standard_errors": {}, "definitions": {"valence_offset_eV": "The film's valence edge less the substrate's.", "conduction_offset_eV": "The film's conduction edge less the substrate's.", "work_of_separation_J_per_m2": "The energy to part the interface into two relaxed slabs, with the film still strained.", "shortest_distance_across_A": "The shortest distance between an atom of the substrate and one of the film.", "interface_dipole_eV": "How far joining raises the film's levels against the substrate's, from where a common vacuum level puts them."}, "search": ["the learned potential PET-MAD, with D3's dispersion, relaxed 32 placings, and has a work of separation of 0.89 J/m² for this one", "HfO₂ ends, before relaxing and in one cell of its face, in O₂, Hf₂ at 0.9 Å, O₂ at 1.6 Å, O₂ at 3.1 Å", "Ba₃Nb₂O₈ ends, before relaxing and in one cell of its face, in Ba, O₃ at 0.7 Å, Nb at 1.3 Å, O at 2.6 Å"], "other_endings": [], "bonding": "shortest distance across 2.08 Å (O–Hf, the film's atom first); contacts within 1.17 times their covalent radii and 0.7 Å of both atoms' shortest: O–Hf 3.0 per nm² at 2.08–2.14 Å, Ba–O 9.0 per nm² at 2.61–3.27 Å, Ba–Hf 1.5 per nm² at 3.21 Å", "structure": {"cell_A": [[0.0, 6.265, 0.0], [-10.693, 0.0, 0.0], [0.0, 0.0, 53.76]], "symbols": "O O Hf Hf O O O O Hf Hf O O O O Hf Hf O O O O Hf Hf O O O O Hf Hf O O O O Hf Hf O O O O Hf Hf O O O O Hf Hf O O O O Hf Hf O O O O Hf Hf O O O O Hf Hf O O O O Hf Hf O O O O Hf Hf O O O O Hf Hf O O O O Hf Hf O O O O Hf Hf O O O O Hf Hf O O O O Hf Hf O O O O Hf Hf O O O O Hf Hf O O O O Hf Hf O O Ba O O O Nb O Ba O Nb O O O Ba Ba O O O Nb O Ba O Nb O O O Ba Ba O O O Nb O Ba O Nb O O O Ba Ba O O O Nb O Ba O Nb O O O Ba Ba O O O Nb O Ba O Nb O O O Ba Ba O O O Nb O Ba O Nb O O O Ba", "substrate_atoms": 126, "positions_from_the_learned_potential_A": [[-5.36, 5.68, 6.57], [-7.13, 2.24, 6.78], [-7.12, 4.52, 7.51], [-5.35, 1.3, 7.41], [-5.34, 3.64, 8.09], [-7.13, 0.11, 8.33], [-5.35, 1.51, 9.48], [-7.13, 4.26, 9.74], [-7.13, 0.28, 10.38], [-5.35, 3.38, 10.33], [-5.35, 5.68, 10.96], [-7.13, 2.15, 11.23], [-5.35, 3.57, 12.42], [-7.13, 0.02, 12.7], [-7.13, 2.3, 13.29], [-5.35, 5.43, 13.29], [-5.35, 1.45, 13.88], [-7.13, 4.17, 14.17], [-5.35, 5.59, 15.35], [-7.13, 2.05, 15.63], [-7.13, 4.33, 16.23], [-5.35, 1.2, 16.23], [-5.35, 3.47, 16.82], [-7.13, 6.2, 17.1], [-5.35, 1.36, 18.28], [-7.13, 4.08, 18.57], [-7.13, 0.09, 19.16], [-5.35, 3.22, 19.16], [-5.35, 5.5, 19.75], [-7.13, 1.96, 20.03], [-5.37, 3.42, 21.22], [-7.15, 6.12, 21.56], [-7.05, 2.1, 22.1], [-5.35, 5.29, 22.2], [-5.29, 1.24, 22.61], [-7.06, 3.95, 23.04], [-5.34, 5.49, 24.3], [-7.01, 1.79, 24.61], [-7.09, 4.09, 25.06], [-5.32, 0.94, 25.51], [-5.32, 3.35, 25.83], [-7.46, 5.89, 26.01], [-1.8, 5.68, 6.57], [-3.56, 2.24, 6.78], [-3.55, 4.52, 7.51], [-1.79, 1.3, 7.41], [-1.78, 3.64, 8.09], [-3.57, 0.11, 8.33], [-1.79, 1.51, 9.48], [-3.56, 4.26, 9.74], [-3.56, 0.28, 10.38], [-1.78, 3.38, 10.33], [-1.78, 5.68, 10.96], [-3.56, 2.15, 11.23], [-1.78, 3.57, 12.42], [-3.56, 0.02, 12.7], [-3.56, 2.3, 13.29], [-1.78, 5.43, 13.29], [-1.78, 1.45, 13.88], [-3.56, 4.17, 14.17], [-1.78, 5.59, 15.35], [-3.56, 2.05, 15.63], [-3.56, 4.33, 16.23], [-1.78, 1.2, 16.23], [-1.78, 3.47, 16.82], [-3.56, 6.2, 17.1], [-1.78, 1.36, 18.28], [-3.56, 4.08, 18.57], [-3.56, 0.09, 19.16], [-1.78, 3.22, 19.16], [-1.78, 5.5, 19.75], [-3.56, 1.96, 20.03], [-1.81, 3.41, 21.21], [-3.58, 6.02, 21.5], [-3.55, 2.1, 22.03], [-1.78, 5.28, 22.16], [-1.82, 1.21, 22.54], [-3.58, 3.92, 23.03], [-1.76, 5.45, 24.24], [-3.53, 1.77, 24.91], [-3.5, 4.15, 25.03], [-1.72, 0.86, 25.66], [-1.77, 3.33, 25.83], [-3.44, 5.8, 26.19], [-8.93, 5.68, 6.57], [-10.69, 2.24, 6.78], [-10.68, 4.52, 7.51], [-8.92, 1.3, 7.41], [-8.91, 3.64, 8.09], [-0.01, 0.11, 8.33], [-8.91, 1.51, 9.48], [-10.69, 4.26, 9.74], [-10.69, 0.28, 10.38], [-8.91, 3.38, 10.33], [-8.91, 5.68, 10.96], [-10.69, 2.15, 11.23], [-8.91, 3.57, 12.42], [0.0, 0.02, 12.7], [0.0, 2.3, 13.29], [-8.91, 5.43, 13.29], [-8.91, 1.45, 13.88], [0.0, 4.17, 14.17], [-8.91, 5.59, 15.35], [0.0, 2.05, 15.63], [0.0, 4.33, 16.23], [-8.91, 1.2, 16.23], [-8.91, 3.47, 16.82], [0.0, 6.2, 17.1], [-8.91, 1.36, 18.28], [0.0, 4.08, 18.57], [0.0, 0.09, 19.16], [-8.91, 3.22, 19.16], [-8.91, 5.5, 19.75], [0.0, 1.96, 20.03], [-8.88, 3.36, 21.22], [-10.65, 6.11, 21.54], [-0.06, 2.06, 22.1], [-8.9, 5.19, 22.04], [-8.89, 1.39, 22.85], [-0.09, 3.91, 22.97], [-9.0, 5.36, 24.04], [-0.12, 1.77, 24.58], [-0.04, 4.08, 24.98], [-8.9, 0.92, 24.92], [-8.92, 3.27, 25.71], [-10.55, 5.89, 26.03], [-2.08, 5.57, 47.19], [-5.24, 1.03, 46.58], [-4.35, 4.37, 46.42], [-1.94, 1.95, 46.81], [-5.7, 5.59, 46.01], [-2.2, 5.81, 44.81], [-3.73, 2.41, 44.63], [-6.08, 5.69, 44.21], [-2.13, 5.67, 42.98], [-3.02, 4.13, 42.42], [-3.02, 0.94, 42.42], [-5.71, 2.52, 42.41], [-5.7, 5.66, 41.7], [-3.91, 2.53, 40.4], [-6.6, 4.07, 39.68], [-6.58, 0.99, 39.68], [-3.89, 5.66, 39.69], [-2.13, 5.66, 39.1], [-3.9, 2.53, 37.87], [-5.7, 5.66, 37.57], [-7.49, 2.53, 37.27], [-3.92, 2.53, 36.04], [-4.8, 0.99, 35.46], [-4.81, 4.07, 35.47], [-7.5, 5.65, 35.46], [-7.48, 2.53, 34.74], [-5.69, 5.66, 33.44], [-3.03, 4.07, 32.72], [-3.02, 0.99, 32.72], [-5.68, 2.53, 32.73], [-3.91, 2.5, 32.14], [-6.35, 0.15, 30.61], [-7.32, 2.55, 30.61], [-4.18, 2.32, 30.34], [-5.57, 5.93, 29.01], [-6.45, 4.39, 28.59], [-5.5, 0.98, 27.57], [-3.91, 5.33, 29.37], [-3.72, 3.1, 28.06], [-7.43, 2.44, 47.19], [-10.58, 4.16, 46.58], [-9.7, 1.24, 46.42], [-7.29, 5.08, 46.81], [-0.35, 2.46, 46.01], [-7.54, 2.68, 44.81], [-9.07, 5.54, 44.63], [-0.74, 2.56, 44.21], [-7.48, 2.53, 42.98], [-8.36, 0.99, 42.42], [-8.37, 4.07, 42.42], [-0.37, 5.65, 42.41], [-0.35, 2.53, 41.7], [-9.26, 5.66, 40.4], [-1.25, 0.93, 39.68], [-1.24, 4.12, 39.68], [-9.24, 2.53, 39.69], [-7.47, 2.53, 39.1], [-9.24, 5.66, 37.87], [-0.35, 2.53, 37.57], [-2.15, 5.66, 37.27], [-9.26, 5.66, 36.04], [-10.15, 4.13, 35.46], [-10.15, 0.94, 35.47], [-2.15, 2.52, 35.46], [-2.13, 5.66, 34.74], [-0.35, 2.53, 33.44], [-8.38, 0.93, 32.72], [-8.37, 4.12, 32.72], [-0.33, 5.66, 32.73], [-9.26, 5.67, 32.15], [-0.78, 1.95, 30.76], [-1.81, 5.73, 30.64], [-9.55, 5.67, 30.36], [-0.38, 2.3, 28.98], [-1.44, 1.26, 27.72], [-0.93, 4.01, 28.72], [-9.26, 2.31, 28.74], [-9.06, 5.02, 28.0]], "relaxed_positions_A": [[-5.36, 5.68, 6.57], [-7.13, 2.24, 6.78], [-7.12, 4.52, 7.51], [-5.35, 1.3, 7.41], [-5.34, 3.64, 8.09], [-7.13, 0.11, 8.33], [-5.35, 1.51, 9.48], [-7.13, 4.26, 9.74], [-7.13, 0.28, 10.38], [-5.35, 3.38, 10.33], [-5.35, 5.68, 10.96], [-7.13, 2.15, 11.23], [-5.35, 3.57, 12.42], [-7.13, 0.02, 12.7], [-7.13, 2.3, 13.29], [-5.35, 5.43, 13.29], [-5.35, 1.45, 13.88], [-7.13, 4.17, 14.17], [-5.35, 5.59, 15.35], [-7.13, 2.05, 15.63], [-7.13, 4.33, 16.23], [-5.35, 1.2, 16.23], [-5.35, 3.47, 16.82], [-7.13, 6.2, 17.1], [-5.35, 1.36, 18.28], [-7.13, 4.08, 18.57], [-7.13, 0.09, 19.16], [-5.35, 3.22, 19.16], [-5.35, 5.5, 19.75], [-7.13, 1.96, 20.03], [-5.37, 3.41, 21.22], [-7.15, 6.12, 21.55], [-7.05, 2.1, 22.1], [-5.35, 5.29, 22.19], [-5.29, 1.23, 22.61], [-7.06, 3.96, 23.03], [-5.34, 5.48, 24.29], [-7.02, 1.8, 24.59], [-7.09, 4.1, 25.05], [-5.33, 0.96, 25.5], [-5.31, 3.33, 25.81], [-7.45, 5.89, 26.0], [-1.8, 5.68, 6.57], [-3.56, 2.24, 6.78], [-3.55, 4.52, 7.51], [-1.79, 1.3, 7.41], [-1.78, 3.64, 8.09], [-3.57, 0.11, 8.33], [-1.79, 1.51, 9.48], [-3.56, 4.26, 9.74], [-3.56, 0.28, 10.38], [-1.78, 3.38, 10.33], [-1.78, 5.68, 10.96], [-3.56, 2.15, 11.23], [-1.78, 3.57, 12.42], [-3.56, 0.02, 12.7], [-3.56, 2.3, 13.29], [-1.78, 5.43, 13.29], [-1.78, 1.45, 13.88], [-3.56, 4.17, 14.17], [-1.78, 5.59, 15.35], [-3.56, 2.05, 15.63], [-3.56, 4.33, 16.23], [-1.78, 1.2, 16.23], [-1.78, 3.47, 16.82], [-3.56, 6.2, 17.1], [-1.78, 1.36, 18.28], [-3.56, 4.08, 18.57], [-3.56, 0.09, 19.16], [-1.78, 3.22, 19.16], [-1.78, 5.5, 19.75], [-3.56, 1.96, 20.03], [-1.81, 3.41, 21.21], [-3.58, 6.02, 21.49], [-3.55, 2.1, 22.04], [-1.78, 5.28, 22.15], [-1.83, 1.2, 22.53], [-3.58, 3.93, 23.02], [-1.76, 5.45, 24.23], [-3.53, 1.76, 24.88], [-3.5, 4.16, 25.01], [-1.73, 0.86, 25.65], [-1.77, 3.32, 25.82], [-3.43, 5.8, 26.2], [-8.93, 5.68, 6.57], [-10.69, 2.24, 6.78], [-10.68, 4.52, 7.51], [-8.92, 1.3, 7.41], [-8.91, 3.64, 8.09], [-0.01, 0.11, 8.33], [-8.91, 1.51, 9.48], [-10.69, 4.26, 9.74], [-10.69, 0.28, 10.38], [-8.91, 3.38, 10.33], [-8.91, 5.68, 10.96], [-10.69, 2.15, 11.23], [-8.91, 3.57, 12.42], [0.0, 0.02, 12.7], [0.0, 2.3, 13.29], [-8.91, 5.43, 13.29], [-8.91, 1.45, 13.88], [0.0, 4.17, 14.17], [-8.91, 5.59, 15.35], [0.0, 2.05, 15.63], [0.0, 4.33, 16.23], [-8.91, 1.2, 16.23], [-8.91, 3.47, 16.82], [0.0, 6.2, 17.1], [-8.91, 1.36, 18.28], [0.0, 4.08, 18.57], [0.0, 0.09, 19.16], [-8.91, 3.22, 19.16], [-8.91, 5.5, 19.75], [0.0, 1.96, 20.03], [-8.88, 3.36, 21.22], [-10.65, 6.1, 21.54], [-0.06, 2.06, 22.1], [-8.9, 5.19, 22.04], [-8.89, 1.37, 22.84], [-0.09, 3.92, 22.96], [-9.0, 5.35, 24.04], [-0.12, 1.77, 24.55], [-0.05, 4.09, 24.97], [-8.91, 0.93, 24.91], [-8.93, 3.27, 25.7], [-10.56, 5.91, 26.03], [-2.07, 5.58, 47.17], [-5.22, 1.04, 46.57], [-4.34, 4.38, 46.41], [-1.93, 1.96, 46.79], [-5.68, 5.6, 46.0], [-2.18, 5.82, 44.79], [-3.71, 2.42, 44.62], [-6.07, 5.7, 44.2], [-2.11, 5.68, 42.97], [-3.0, 4.13, 42.41], [-3.01, 0.94, 42.41], [-5.7, 2.53, 42.4], [-5.68, 5.67, 41.69], [-3.89, 2.54, 40.39], [-6.58, 4.08, 39.67], [-6.57, 1.0, 39.66], [-3.88, 5.67, 39.67], [-2.11, 5.67, 39.09], [-3.88, 2.54, 37.86], [-5.68, 5.67, 37.56], [-7.48, 2.54, 37.26], [-3.9, 2.54, 36.03], [-4.78, 1.0, 35.45], [-4.79, 4.08, 35.45], [-7.48, 5.66, 35.44], [-7.46, 2.54, 34.73], [-5.68, 5.67, 33.43], [-3.02, 4.08, 32.71], [-3.0, 1.0, 32.71], [-5.66, 2.54, 32.71], [-3.89, 2.51, 32.12], [-6.35, 0.15, 30.6], [-7.32, 2.56, 30.59], [-4.15, 2.32, 30.33], [-5.57, 5.93, 29.0], [-6.44, 4.38, 28.57], [-5.49, 0.99, 27.57], [-3.92, 5.31, 29.38], [-3.71, 3.11, 28.04], [-7.42, 2.45, 47.17], [-10.57, 4.17, 46.57], [-9.68, 1.25, 46.41], [-7.27, 5.09, 46.79], [-0.34, 2.47, 46.0], [-7.53, 2.69, 44.79], [-9.06, 5.55, 44.62], [-0.72, 2.57, 44.2], [-7.46, 2.54, 42.97], [-8.35, 1.0, 42.41], [-8.35, 4.08, 42.41], [-0.35, 5.66, 42.4], [-0.33, 2.54, 41.69], [-9.24, 5.67, 40.39], [-1.24, 0.94, 39.67], [-1.22, 4.13, 39.66], [-9.22, 2.54, 39.67], [-7.46, 2.54, 39.09], [-9.23, 5.67, 37.86], [-0.33, 2.54, 37.56], [-2.13, 5.67, 37.26], [-9.25, 5.67, 36.03], [-10.13, 4.13, 35.45], [-10.14, 0.94, 35.45], [-2.13, 2.53, 35.44], [-2.12, 5.67, 34.73], [-0.33, 2.54, 33.43], [-8.36, 0.94, 32.71], [-8.35, 4.13, 32.71], [-0.31, 5.67, 32.71], [-9.24, 5.68, 32.13], [-0.78, 1.98, 30.76], [-1.8, 5.74, 30.62], [-9.53, 5.68, 30.35], [-0.39, 2.32, 28.98], [-1.45, 1.27, 27.74], [-0.94, 4.03, 28.71], [-9.27, 2.34, 28.74], [-9.06, 5.01, 27.97]], "largest_force_eV_per_A": 0.075}, "notes_on_the_results": {"warnings": ["The joined cell has rearranged, moving an atom of O in Ba₃Nb₂O₈ by 1.4 Å, and another search could end elsewhere."]}, "run_times": ["structure search with the learned potential PET-MAD and D3 (204 atoms): 728 s on 16 vCPUs (AMD EPYC).", "r²SCAN+rVV10 potentials and edges of a bulk crystal in our DFT code, 2 runs (6 to 13 atoms): 4 to 6 s each on 16 vCPUs (AMD EPYC).", "HSE06 band edges of a bulk crystal in our DFT code, 2 runs (6 to 13 atoms): 7 to 11 s each on 16 vCPUs (AMD EPYC).", "r²SCAN+rVV10 relaxation of a slab in our DFT code, 3 runs (78 to 204 atoms): 184 to 811 s each on 16 vCPUs (Intel Xeon).", "r²SCAN+rVV10 single point of a slab in our DFT code, 3 runs (78 to 204 atoms): 35 to 354 s each on 16 vCPUs (Intel Xeon)."]}